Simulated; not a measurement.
{"title": "Diffusion of He through fcc Co, as an interstitial", "series": ["He in elemental metals, between the sites", "Light impurities in fcc Co, between the sites"], "method": "Plane-wave PAW DFT in VASP 6.6.1, in a neutral periodic cell of the ideal crystal, of fixed size, with no spin–orbit coupling. The crystal is treated as wholly ferromagnetic, even above its Curie point, and RPBE leads since r²SCAN overstates such metals' magnetism. No other magnetic order was tried. The learned potentials PET-MAD-S 1.6 and PET-OMAD-S 1.0 proposed structures and shaped the optimiser's steps, and give none of the values. RPBE relaxed them with quicker settings: a coarse 2×2×2 k-mesh, a smearing of 0.2 eV, a cutoff of 400 eV, and softer PAW datasets, some with fewer semicore shells. Those also gave the guest's force constants, by central differences with the host held still. Its final energies are single points at 500 eV, with the recommended or harder datasets, on a 6×6×6 mesh in the coarse mesh's density (Harris's energy), extrapolated from a smearing of 0.1 eV to none. For those each structure was given any symmetry that it had within 0.1 Å, and stretched to those datasets' lattice, which was relaxed at 800 eV. r²SCAN and PBEsol gave single points at those structures on the coarse mesh, stretched to each one's own lattice, and take RPBE's correction for the mesh and its force constants. Each relaxed its own gases and elements.", "search": "Between them the potentials found 5 forms and tried 35 paths. RPBE's runs on those that could matter numbered 7 for single points, 2 for relaxations and 5 for searches for saddles. Each new saddle that converged was followed down to its ends. Twenty random cases were searched again, harder and from another seed but with the same potentials. They gave no path that was over 0.02 eV (1%) lower. The guest may push out a host atom that stays near, but the crystal has no other defect. In a real film, grain boundaries are often much faster than the lattice.", "definitions": "A migration barrier is the highest saddle of the lowest path found on which the guest can travel without end in those directions, over its lowest form. Directions are on the conventional cell's three axes. The diffusivity is a lone interstitial's, from harmonic transition-state theory for each hop found, summed over the crystal's network of them. It counts only the guest's own vibrations, and leaves out the host's, tunnelling, recrossing, expansion, melting and changes of phase. The theory fails where a barrier is under a few kT, and an error of 0.1 eV is 0.75 decades at 400 °C. The activation energy and D₀ are those of the tangent to ln D against 1/kT. The permeability is the interstitials' steady flux times a film's thickness, with 1 bar of each named gas on one side and no guest on the other. It assumes a dilute solution, surfaces in equilibrium with the gases, and that no compound of the guest forms, so under a reactive gas it's only a coefficient, to be scaled down to the guest's real activity. A relaxation volume is the defect's swelling of the crystal at a fixed shape: the rise in the cell's pressure times its volume, over the bulk modulus for an even scaling of the perfect crystal. A free crystal's can differ much where the crystal is anisotropic or its atoms shift under pressure, and a small one even in sign. The strain energy is roughly what the even swelling would release, and hasn't been taken off.", "known_errors": "We found no sound measurement for this sort of guest and host, so these values are unchecked. In tests, a still finer mesh moved barriers by up to 0.04 eV (3%) in eight cases, harder datasets at 600 eV by up to 0.01 eV (1%) in six, and a self-consistent density by as much in five. The fine mesh's own correction can be 0.2 eV (about 10%), so the path that the coarse one chose may not be quite the lowest. The cell's size wasn't tested. Relaxation volumes come from the coarse mesh, and were up to 12% off for five interstitials, and probably about 20% for copper's vacancy, though one doubtful test gave 50%. A hop that seemed to lie well under the highest had only one single point, which can miss its top.", "host": {"name": "fcc Co", "structure": "face-centred cubic", "space_group": "Fm-3m (225)", "RPBE lattice constants, Å": [3.554, 3.554, 3.554], "RPBE bulk modulus, under a uniform stretch with no relaxation, GPa": 189, "supercell": "108 sites, about 10 Å or more from their images", "moment, μB per atom": {"RPBE": 1.71, "r²SCAN": 1.88, "PBEsol": 1.6}}, "traps": "In RPBE, a vacancy binds this guest by 2.46 eV. With vacancies in equilibrium, RPBE has only about 10^-6 of the guests as interstitials at 400 °C. So a measured diffusivity would be that much lower, unless the guest moves faster with vacancies, which wasn't calculated. Such traps lower the effective diffusivity, but not the steady permeation by interstitials.", "values": {"migration barrier in all three dimensions, eV": {"static": {"RPBE": 0.26, "r²SCAN": 0.03, "PBEsol": 0.18}, "with zero-point energies": {"RPBE": 0.22, "r²SCAN": -0.01, "PBEsol": 0.14}}, "agreement": "RPBE, r²SCAN and PBEsol put the lowest static barrier from 0.03 to 0.26 eV, a spread of 88% of RPBE's value. Only RPBE is at its own minimum and saddle, which may explain part of that.", "diffusivity": {"log₁₀ D, with D in m²/s": {"100 °C": {"RPBE": -9.8, "r²SCAN": -6.6, "PBEsol": -8.7}, "400 °C": {"RPBE": -8.2, "r²SCAN": -6.5, "PBEsol": -7.6}, "800 °C": {"RPBE": -7.5, "r²SCAN": -6.4, "PBEsol": -7.2}}, "activation energy at 400 °C, eV": {"RPBE": 0.25, "r²SCAN": 0.02, "PBEsol": 0.18}, "log₁₀ D₀ at 400 °C, with D₀ in m²/s": {"RPBE": -6.3, "r²SCAN": -6.3, "PBEsol": -6.3}}, "log₁₀ of the permeability, in atoms m⁻¹ s⁻¹": {"under He": {"100 °C": {"RPBE": -48.8, "r²SCAN": -51.8, "PBEsol": -46.9}, "400 °C": {"RPBE": -19.6, "r²SCAN": -21.2, "PBEsol": -18.5}, "800 °C": {"RPBE": -6.0, "r²SCAN": -7.0, "PBEsol": -5.3}}}}, "the lowest form, in RPBE": {"form": "The guest lies 1.54 Å from the nearest site, which is one of Co.", "guest's nearest atoms' distances, Å": {"Co": [1.83, 1.83, 1.83, 1.83]}, "guest's Bader charge, e": -0.12, "guest's Bader volume, Å³": 3.7, "guest's moment, μB": 0.02, "change in the cell's moment, μB": -0.5, "quanta of the guest's vibrations, meV": [57, 57, 57], "relaxation volume, Å³": 8.6, "strain energy of the fixed cell, eV": 0.04, "atoms around the guest (x y z from it, Å)": "Co 1.06 1.06 1.06; Co -1.06 -1.06 1.06; Co 1.06 -1.06 -1.06; Co -1.06 1.06 -1.06; Co 0.89 0.89 -2.67; Co -0.89 -0.89 -2.67; Co 0.89 -0.89 2.67; Co -0.89 0.89 2.67; Co -2.67 0.89 0.89; Co 2.67 -0.89 0.89; Co 0.89 -2.67 0.89; Co -0.89 2.67 0.89; Co -2.67 -0.89 -0.89; Co 2.67 0.89 -0.89; Co 0.89 2.67 -0.89; Co -0.89 -2.67 -0.89"}, "the highest saddle for travel in all three dimensions, in RPBE": {"on a hop in which": "the guest moves 1.31 Å", "form": "The guest lies 1.52 Å from the nearest site, which is one of Co.", "guest's nearest atoms' distances, Å": {"Co": [1.77, 1.77, 1.92, 2.07, 2.2, 2.2]}, "guest's Bader charge, e": -0.14, "guest's Bader volume, Å³": 3.5, "guest's moment, μB": 0.03, "change in the cell's moment, μB": -0.5, "quanta of the guest's vibrations across the path, meV": [43, 50], "relaxation volume, Å³": 7.8, "strain energy of the fixed cell, eV": 0.03, "atoms around the guest (x y z from it, Å)": "Co 0.33 -1.73 -0.11; Co -1.73 0.33 -0.11; Co 0.32 0.32 1.87; Co 0.32 0.32 -2.02; Co 2.17 0.31 -0.10; Co 0.31 2.17 -0.10; Co -1.51 -1.51 1.70; Co -1.50 -1.50 -1.88; Co 2.07 -1.50 1.69; Co -1.50 2.07 1.69; Co 2.07 -1.50 -1.88; Co -1.50 2.07 -1.88; Co 2.07 2.07 1.69; Co 2.07 2.07 -1.88"}, "path": {"about": "These hops can be repeated without end, with any steps between forms that differ by under 0.35 Å, which are taken to have no barrier and aren't listed. Energies here are RPBE's with the quicker settings, which can be 0.1 eV or more off, over form A, which is the lowest. A form with no energy wasn't fully relaxed in DFT, and its shape may be a learned potential's.", "forms": {"A": {"energy, eV": 0.0, "form": "The guest lies 1.54 Å from the nearest site, which is one of Co.", "guest's nearest atoms' distances, Å": {"Co": [1.83, 1.83, 1.83, 1.83]}}, "B": {"energy, eV": null, "form": "The guest lies 1.51 Å from the nearest site, which is one of Co.", "guest's nearest atoms' distances, Å": {"Co": [1.75, 1.77, 1.92, 2.08, 2.19, 2.21]}}}, "hops": [{"from": "A", "to": "B", "in which": "the guest moves 1.31 Å", "top, eV": 0.28}, {"from": "B", "to": "A", "in which": "the guest moves 1.31 Å", "top, eV": 0.28}]}, "run_times": ["a perfect crystal, relaxed in r²SCAN in VASP, 2 runs (1 to 2 atoms): 142 to 189 s each on 32 vCPUs (AMD EPYC, Intel Xeon).", "a perfect crystal, relaxed in PBEsol in VASP, 2 runs (1 to 2 atoms): 55 to 140 s each on 32 vCPUs (AMD EPYC).", "a perfect crystal, relaxed in RPBE in VASP, 3 runs (1 to 2 atoms): 42 to 172 s each on 32 vCPUs (AMD EPYC).", "a reference gas, relaxed in r²SCAN in VASP, with its vibrations (1 atoms): 48 s on 16 vCPUs (AMD EPYC).", "a reference gas, relaxed in PBEsol in VASP, with its vibrations (1 atoms): 33 s on 16 vCPUs (AMD EPYC).", "a reference gas, relaxed in RPBE in VASP, with its vibrations (1 atoms): 43 s on 16 vCPUs (AMD EPYC).", "single points in RPBE in VASP, with Bader charges by critic2, and RPBE's levels on the fine mesh, 3 runs (108 to 109 atoms): 2,041 to 5,031 s each on 32 vCPUs (AMD EPYC, Intel Xeon).", "a r²SCAN single point in VASP, on the coarse mesh, 3 runs (108 to 109 atoms): 3,736 to 4,282 s each on 16 vCPUs (AMD EPYC).", "a PBEsol single point in VASP, on the coarse mesh, 3 runs (108 to 109 atoms): 1,342 to 1,957 s each on 16 vCPUs (AMD EPYC, Intel Xeon).", "a search for forms and paths with the learned potential PET-MAD-S 1.6, which only proposes structures (109 atoms): 503 s on 8 vCPUs (Intel Xeon).", "a search for forms and paths with the learned potential PET-OMAD-S 1.0, which only proposes structures (109 atoms): 443 s on 8 vCPUs (AMD EPYC).", "the choice of the next runs, with any further paths from the learned potential PET-MAD-S 1.6, 9 runs: 2 to 95 s each on 4 vCPUs (AMD EPYC, Intel Xeon).", "a RPBE single point in VASP, to screen a proposed structure, 7 runs (109 atoms): 1,132 to 1,501 s each on 16 vCPUs (AMD EPYC, Intel Xeon).", "a RPBE relaxation in VASP, with the guest's force constants, 2 runs (109 atoms): 3,736 to 4,644 s each on 32 vCPUs (AMD EPYC, Intel Xeon).", "a RPBE search for a saddle in VASP, with the guest's force constants and a descent to its ends, 4 runs (109 atoms): 1,342 to 5,427 s each on 32 vCPUs (AMD EPYC, Intel Xeon).", "a RPBE search for a saddle in VASP, from an elastic band, with the guest's force constants and a descent to its ends (109 atoms): 10,845 s on 32 vCPUs (AMD EPYC)."]}